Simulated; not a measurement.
{"formula": "LaIrGa2Al4", "space_group": "P4/mmm", "property": "Bader charges", "method": {"name": "r²SCAN, with Bader's analysis of the density", "program": "our DFT code", "known_error": "In our tests on over 100 crystals, our DFT code's and VASP's mean charges of an element differed by 0.01 e in the median, and by about 0.3 e at most, in perchlorates, where our DFT code's match a calculation with all the electrons."}, "notes": ["A Bader charge is not an oxidation state: in a salt it's usually smaller, and in an alloy it also counts how the atoms share the space.", "Our own script averages the atoms' charges, and gives any maximum of the density on a bond between two like atoms of a non-metal or metalloid to those atoms.", "Electrons between the atoms, as in an electride, count as an atom's unless the density has a maximum there.", "The values leave out spin–orbit coupling."], "values": {"mean_charges_e": {"La": 1.42, "Ir": -4.69, "Ga": -1.73, "Al": 1.68}, "mean_basin_volumes_Å3": {"La": 22.8, "Ir": 40.0, "Ga": 26.5, "Al": 8.6}}, "structure": {"cell": {"a": 4.259, "c": 8.279}, "sites": [["La", "1a", 0, 0, 0], ["Ir", "1b", 0, 0, 0.5], ["Ga", "2h", 0.5, 0.5, 0.1472], ["Al", "4i", 0, 0.5, 0.3353]], "relaxed_in": "r²SCAN", "starting_structure": "a guess, made by putting other elements into another crystal's structure, and relaxing or resizing it with learned potentials"}, "ground_state": {"method": "r²SCAN", "program": "our DFT code", "energy_above_hull_meV_per_atom": 0, "magnetic_order": "none"}, "run_times": {"this_property": ["Our DFT code, r²SCAN single point with Bader charges (8 atoms, 576 k-points): 25 s on 4 vCPUs (AMD EPYC)."]}}